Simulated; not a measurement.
{"material": "I4/mmm CaO₂(001) on P-4m2 HgCdTe₂(001) [zincblende (100)]", "family": "junctions of semiconductors and insulators", "design": {"substrate": "HgCdTe2", "film": "CaO2", "fit": 1}, "method": "One abrupt interface between two stoichiometric slabs in vacuum, at 0 K, with the film strained to the substrate. Indices are on the axes of each space group's standard setting. Each crystal was relaxed beforehand in r²SCAN+rVV10 in VASP. The learned potential PET-MAD ranked its faces and endings, and with D3 chose the arrangement, and but for magnetic metals and some other magnets set the film's thinning and inner displacements and each slab's far face, which DFT holds as they are. r²SCAN+rVV10 in our DFT code (PAW, 480 eV, dipole correction) relaxed up to 6 Å on each side of the interface, and the same atoms of each slab alone, for up to three pairs of endings. The values are those of the pair with the highest work of separation less the cost of its two cuts, which is the potential's less what the bare slabs gain in DFT. Band edges are those of the unstrained bulk crystals in HSE06, plus any spin–orbit shift from r²SCAN in VASP, lined up by the atoms' potentials in each slab's middle, and followed to the interface along any field there.", "check_against_measurements": {"summary": "The valence offsets were compared with published measurements on 103 pairs, whatever face was measured, and the conduction offsets on 40, many of them derived from measured gaps. They were 0.91 and 0.93 eV off (root mean square). Half of the valence offsets were within 0.38 eV, but 19 missed by over 1 eV, and the worst by 3.9 eV. Sorted afterwards, those with a face that is said to be made neutral by a partly filled plane, or with a warning of a field, did no better than predicting no change, and those with a gap of over 6 eV were about 1.2 eV off. The work and the dipole are unchecked. About a fifth of the library was added after this comparison: most of its magnets, ordered alloys and semimetals, every crystal of over 24 atoms, and those with Pr, Nd or a noble gas.", "properties": {"valence offset": {"bar": "missed, with a mean error in a change of 0.92 eV, against a bar of 0.35 and 1.76 for predicting no change", "least_change_taken_as_resolved": "0.95 eV"}, "conduction offset": {"bar": "missed, with a mean error in a change of 0.70 eV, against a bar of 0.35 and 1.42 for predicting no change", "least_change_taken_as_resolved": "0.95 eV"}}}, "warnings": ["Spin–orbit coupling may close or invert HgCdTe₂'s gap, which these edges don't allow for, so they may be out by a few tenths of an eV.", "Under this face, HgCdTe₂'s ordered cell has planes with unlike shares of Hg and Cd, where a random alloy's are alike. So its bare levels and the values belong to this ordering and ending, and needn't be the alloy's.", "HgCdTe₂ is a small ordered cell, which stands for a crystal whose mixed atoms are usually disordered. Its gap and band edges may differ from a random one's by a few tenths of an eV.", "Nothing tests how far the two crystals would react in time, or whether this interface could be grown. Other faces, endings or oxygen contents can give very different values."], "caution": "Some of these results are doubtful; see the notes after them.", "substrate": {"formula": "HgCdTe2", "space_group": "P-4m2", "lattice_lengths_A": [4.609, 4.609, 6.555], "face": "(001)", "cells_in_the_ending": 2, "outer_planes_before_relaxing": "Hg, Te₂ at 1.6 Å", "on_the_relaxed_bare_face": "each element's outermost atom lies at a depth of 0.0 Å for Hg, 0.1 Å for Te and 1.8 Å for Cd", "hse06_gap_eV": 0.43, "r2scan_rvv10_gap_without_spin_orbit_coupling_eV": 0.29, "spin_orbit_coupling_included": true, "bare_ionisation_energy_eV": 5.07, "bare_electron_affinity_eV": 4.64}, "film": {"formula": "CaO2", "space_group": "I4/mmm", "lattice_lengths_A": [3.273, 3.273, 6.634], "face": "(001)", "cells_in_the_ending": 1, "outer_planes_before_relaxing": "O, Ca at 0.8 Å, O at 1.5 Å", "on_the_relaxed_bare_face": "each element's outermost atom lies at a depth of 0.0 Å for O and 0.8 Å for Ca", "note": "The lattice lengths are the unstrained crystal's, and the bare levels the strained film's.", "hse06_gap_eV": 5.11, "r2scan_rvv10_gap_without_spin_orbit_coupling_eV": 3.51, "spin_orbit_coupling_included": false, "bare_ionisation_energy_eV": 6.46, "bare_electron_affinity_eV": 1.35}, "fit": "4 cells of CaO₂(001) on 2 of HgCdTe₂(001), with [010] along [110], in 42.5 Å² and 104 atoms; the film is strained by −0.4% and −0.4% in the plane and +0.6% along its normal", "values": {"valence_offset_eV": -1.4, "conduction_offset_eV": 3.28, "work_of_separation_J_per_m2": 0.33, "shortest_distance_across_A": 2.72, "interface_dipole_eV": -0.01, "alignment": "straddling (type I), with the lower conduction edge in HgCdTe₂ and the higher valence edge in HgCdTe₂"}, "standard_errors": {}, "definitions": {"valence_offset_eV": "The film's valence edge less the substrate's.", "conduction_offset_eV": "The film's conduction edge less the substrate's.", "work_of_separation_J_per_m2": "The energy to part the interface into two relaxed slabs, with the film still strained.", "shortest_distance_across_A": "The shortest distance between an atom of the substrate and one of the film.", "interface_dipole_eV": "How far joining raises the film's levels against the substrate's, from where a common vacuum level puts them."}, "search": ["the learned potential PET-MAD, with D3's dispersion, relaxed 32 placings, and has a work of separation of 0.31 J/m² for this one", "HgCdTe₂(001) is made neutral by a partly filled outer plane, and ends, before relaxing and in 2 cells of its face, in Hg, Te₂ at 1.6 Å", "CaO₂ ends, before relaxing and in one cell of its face, in O, Ca at 0.8 Å, O at 1.5 Å", "HgCdTe₂'s indices are on its ordered cell's axes, and its (001) is the (100) face of its parent zincblende"], "other_endings": [], "bonding": "shortest distance across 2.72 Å (O–Hg, the film's atom first); contacts within 1.17 times their covalent radii and 0.7 Å of both atoms' shortest: Ca–Te 4.7 per nm² at 3.60–3.62 Å", "structure": {"cell_A": [[4.609, 4.609, 0.0], [-4.609, 4.609, 0.0], [0.0, 0.0, 57.6]], "symbols": "Hg Te Te Cd Cd Te Te Hg Hg Te Te Cd Cd Te Te Hg Hg Te Te Cd Cd Te Te Hg Hg Te Te Cd Cd Te Te Hg O Ca O O Ca O O Ca O O Ca O O Ca O O Ca O O Ca O O Ca O O Ca O O Ca O O Ca O O Ca O O Ca O O Ca O O Ca O O Ca O O Ca O O Ca O O Ca O O Ca O O Ca O O Ca O O Ca O O Ca O", "substrate_atoms": 32, "positions_from_the_learned_potential_A": [[0.0, 0.0, 6.65], [0.0, 6.58, 6.75], [-0.0, 2.63, 6.77], [-2.3, 6.91, 8.46], [2.3, 6.9, 8.46], [2.32, 4.6, 10.09], [-2.32, 4.6, 10.09], [0.0, 0.0, 11.74], [0.0, 4.61, 11.74], [-0.0, 6.91, 13.38], [0.0, 2.3, 13.38], [-2.3, 6.91, 15.02], [2.3, 6.91, 15.02], [2.3, 4.61, 16.65], [-2.3, 4.61, 16.65], [0.0, 0.0, 18.29], [0.0, 4.61, 18.29], [-0.0, 6.91, 19.94], [0.0, 2.3, 19.94], [-2.3, 6.91, 21.57], [2.3, 6.91, 21.57], [2.3, 4.61, 23.2], [-2.3, 4.61, 23.2], [0.0, 0.0, 24.85], [0.0, 4.61, 24.85], [-0.01, 6.9, 26.49], [-0.0, 2.32, 26.49], [-2.31, 6.9, 28.13], [2.3, 6.89, 28.12], [2.63, 4.6, 29.81], [-2.64, 4.59, 29.8], [-0.0, 4.57, 29.9], [2.23, 4.71, 50.95], [-0.07, 0.1, 50.13], [2.23, 4.71, 49.44], [-0.09, 0.11, 47.58], [2.22, 4.72, 46.82], [-0.07, 0.1, 46.08], [2.23, 4.71, 44.25], [-0.07, 0.11, 43.5], [2.23, 4.71, 42.74], [-0.08, 0.1, 40.91], [2.23, 4.71, 40.16], [-0.07, 0.1, 39.4], [2.23, 4.71, 37.57], [-0.07, 0.11, 36.82], [2.22, 4.73, 36.07], [-0.08, 0.1, 34.23], [2.24, 4.71, 33.41], [-0.07, 0.09, 32.72], [-0.08, 2.4, 50.95], [2.23, 2.41, 50.13], [-0.07, 2.41, 49.44], [2.22, 2.42, 47.58], [-0.08, 2.41, 46.82], [2.23, 2.41, 46.08], [-0.08, 2.41, 44.25], [2.23, 2.41, 43.5], [-0.07, 2.41, 42.74], [2.23, 2.41, 40.91], [-0.07, 2.41, 40.16], [2.23, 2.41, 39.4], [-0.08, 2.41, 37.57], [2.23, 2.42, 36.84], [-0.08, 2.43, 36.07], [2.24, 2.39, 34.19], [-0.07, 2.4, 33.6], [2.21, 2.42, 32.68], [-0.08, 7.01, 50.95], [-2.38, 2.41, 50.13], [-0.07, 7.02, 49.44], [-2.39, 2.42, 47.58], [-0.08, 7.02, 46.82], [-2.38, 2.41, 46.08], [-0.08, 7.02, 44.25], [-2.38, 2.41, 43.5], [-0.07, 7.02, 42.74], [-2.38, 2.41, 40.91], [-0.07, 7.02, 40.16], [-2.38, 2.41, 39.4], [-0.08, 7.02, 37.57], [-2.38, 2.42, 36.83], [-0.08, 7.03, 36.07], [-2.38, 2.41, 34.2], [-0.07, 7.02, 33.57], [-2.36, 2.4, 32.69], [-2.38, 4.71, 50.95], [-0.07, 4.71, 50.13], [-2.38, 4.71, 49.44], [-0.09, 4.72, 47.58], [-2.39, 4.72, 46.82], [-0.07, 4.71, 46.08], [-2.38, 4.71, 44.25], [-0.07, 4.71, 43.5], [-2.38, 4.71, 42.74], [-0.08, 4.71, 40.91], [-2.38, 4.71, 40.16], [-0.07, 4.71, 39.4], [-2.38, 4.71, 37.57], [-0.08, 4.72, 36.84], [-2.38, 4.73, 36.07], [-0.06, 4.7, 34.18], [-2.38, 4.71, 33.4], [-0.08, 4.74, 32.66]], "relaxed_positions_A": [[0.0, 0.0, 6.65], [0.0, 6.58, 6.75], [-0.0, 2.63, 6.77], [-2.3, 6.91, 8.46], [2.3, 6.9, 8.46], [2.32, 4.6, 10.09], [-2.32, 4.6, 10.09], [0.0, 0.0, 11.74], [0.0, 4.61, 11.74], [0.0, 6.91, 13.38], [0.0, 2.3, 13.38], [-2.3, 6.91, 15.02], [2.3, 6.91, 15.02], [2.3, 4.61, 16.65], [-2.3, 4.61, 16.65], [0.0, 0.0, 18.29], [0.0, 4.61, 18.29], [0.0, 6.91, 19.94], [0.0, 2.3, 19.94], [-2.3, 6.91, 21.57], [2.3, 6.91, 21.57], [2.3, 4.61, 23.2], [-2.3, 4.61, 23.2], [0.0, 0.0, 24.85], [0.0, 4.61, 24.85], [-0.0, 6.9, 26.49], [-0.0, 2.32, 26.49], [-2.31, 6.91, 28.13], [2.3, 6.9, 28.13], [2.64, 4.61, 29.81], [-2.64, 4.6, 29.81], [0.0, 4.59, 29.96], [2.23, 4.71, 50.93], [-0.07, 0.1, 50.11], [2.23, 4.71, 49.42], [-0.09, 0.11, 47.55], [2.22, 4.72, 46.79], [-0.07, 0.1, 46.05], [2.23, 4.71, 44.22], [-0.07, 0.1, 43.47], [2.23, 4.71, 42.72], [-0.07, 0.1, 40.88], [2.23, 4.71, 40.13], [-0.07, 0.1, 39.38], [2.23, 4.71, 37.55], [-0.07, 0.11, 36.77], [2.22, 4.73, 36.05], [-0.08, 0.1, 34.24], [2.24, 4.71, 33.41], [-0.07, 0.1, 32.73], [-0.07, 2.4, 50.93], [2.23, 2.4, 50.11], [-0.07, 2.4, 49.42], [2.22, 2.41, 47.55], [-0.08, 2.41, 46.79], [2.23, 2.41, 46.05], [-0.07, 2.41, 44.22], [2.23, 2.41, 43.47], [-0.07, 2.41, 42.72], [2.23, 2.41, 40.88], [-0.07, 2.41, 40.13], [2.23, 2.41, 39.38], [-0.07, 2.41, 37.55], [2.23, 2.42, 36.79], [-0.08, 2.43, 36.06], [2.24, 2.39, 34.2], [-0.07, 2.4, 33.59], [2.21, 2.42, 32.7], [-0.07, 7.01, 50.93], [-2.38, 2.4, 50.11], [-0.07, 7.01, 49.42], [-2.39, 2.41, 47.55], [-0.08, 7.02, 46.79], [-2.38, 2.41, 46.05], [-0.07, 7.02, 44.22], [-2.38, 2.41, 43.47], [-0.07, 7.02, 42.72], [-2.38, 2.41, 40.88], [-0.07, 7.02, 40.13], [-2.38, 2.41, 39.38], [-0.07, 7.02, 37.55], [-2.38, 2.41, 36.79], [-0.08, 7.02, 36.06], [-2.38, 2.41, 34.21], [-0.07, 7.02, 33.58], [-2.37, 2.4, 32.7], [-2.38, 4.71, 50.93], [-0.07, 4.71, 50.11], [-2.38, 4.71, 49.42], [-0.09, 4.72, 47.55], [-2.38, 4.72, 46.79], [-0.07, 4.71, 46.05], [-2.38, 4.71, 44.22], [-0.07, 4.71, 43.47], [-2.38, 4.71, 42.72], [-0.07, 4.71, 40.88], [-2.38, 4.71, 40.13], [-0.07, 4.71, 39.38], [-2.38, 4.71, 37.55], [-0.08, 4.72, 36.81], [-2.37, 4.73, 36.05], [-0.05, 4.7, 34.18], [-2.38, 4.71, 33.4], [-0.09, 4.73, 32.67]], "largest_force_eV_per_A": 0.058}, "notes_on_the_results": {"known_limit": "Our DFT code often warns that a k-mesh, which is shifted off Γ, lacks the crystal's symmetry. For 107 bulk crystals with that warning, the HSE06 gaps were within 0.1 eV of VASP's. Its effect on the slabs is untested. ", "warnings": ["HgCdTe₂'s bare levels, and so the dipole, are those of its partly filled plane, and may be far from a real surface's. So may the line-up, where the crystals hardly bond.", "The joined cell has rearranged, moving an atom of Hg in HgCdTe₂ by 1.5 Å, and another search could end elsewhere.", "Alone, the slab of HgCdTe₂ has rearranged, moving an atom of Hg by 1.5 Å, much as in the joined cell. Its bare levels are that slab's, and the work is measured against it."]}, "run_times": ["structure search with the learned potential PET-MAD and D3 (104 atoms): 169 s on 16 vCPUs (AMD EPYC).", "r²SCAN+rVV10 potentials and edges of a bulk crystal in our DFT code, 2 runs (3 to 4 atoms): 4 s each on 16 vCPUs (AMD EPYC).", "HSE06 band edges of a bulk crystal in our DFT code, 2 runs (3 to 4 atoms): 6 to 8 s each on 16 vCPUs (AMD EPYC).", "r²SCAN+rVV10 relaxation of a slab in our DFT code, 3 runs (32 to 104 atoms): 40 to 328 s each on 16 vCPUs (AMD EPYC).", "r²SCAN+rVV10 single point of a slab in our DFT code, 3 runs (32 to 104 atoms): 36 to 312 s each on 16 vCPUs (AMD EPYC, Intel Xeon)."]}